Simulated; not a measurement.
{"formula": "Na4IrO5", "space_group": "P-1", "property": "effective masses", "method": {"name": "r²SCAN without spin–orbit coupling or phonons, as the bare bands' conductivity masses, averaged over each edge's carriers at 300 K", "program": "The DFT code and BoltzTraP2 26.3.1"}, "notes": ["A carrier's mass is the harmonic mean over directions.", "The distance to the next band is the least at one k-point, among the states within 0.1 eV of the edge.", "Spin–orbit coupling on its heavy atoms can change the masses markedly.", "The moments are held in their order, which a real crystal may have lost at 300 K. Another order, even of nearly the same energy, can halve or double a heavy mass.", "The remaining notes are on the crystal's structure and ground state.", "With spin–orbit coupling a gap in r²SCAN is usually too narrow, so it needn't be nearer the real one than the gap without.", "The magnetic orders were compared without spin–orbit coupling, which is strong on Ir, and can change which is lowest.", "r²SCAN can choose the wrong magnetic order, or give one to a crystal that really has none."], "caution": "Some of these results are doubtful; see the notes after them.", "structure": {"cell": {"a": 5.617, "b": 5.631, "c": 8.433, "alpha": 109.2, "beta": 101.54, "gamma": 102}, "sites": [["Na", "1a", 0, 0, 0], ["Na", "1f", 0.5, 0, 0.5], ["Na", "2i", 0.0853, 0.198, 0.7041], ["Na", "2i", 0.202, 0.4001, 0.4008], ["Na", "2i", 0.2918, 0.5827, 0.0967], ["Ir", "2i", 0.3971, 0.8013, 0.7979], ["O", "2i", 0.1001, 0.6275, 0.8439], ["O", "2i", 0.1891, 0.8169, 0.5956], ["O", "2i", 0.3028, 0.0198, 0.2422], ["O", "2i", 0.3856, 0.1572, 0.9626], ["O", "2i", 0.4412, 0.4705, 0.6823]], "relaxed_in": "r²SCAN", "starting_structure": "a guess, made by putting other elements into another crystal's structure, and relaxing or resizing it with learned potentials"}, "values": {"electron_mass_mₑ": 21, "electron_masses_by_direction_mₑ": {"at 8° from the normal to the ab plane": 10, "at 21° from a": 43, "at 12° from b": 47}, "electron_density_of_states_mass_mₑ": 14, "effective_density_of_conduction_states_at_300_K_per_cm3": 1.3e+21, "distance_to_the_next_conduction_band_of_its_spin_eV": 0.0, "hole_mass_mₑ": 19, "hole_masses_by_direction_mₑ": {"at 10° from [10−1]": 13, "at 14° from [111]": 19, "at 18° from b": 37}, "hole_density_of_states_mass_mₑ": 16, "effective_density_of_valence_states_at_300_K_per_cm3": 1.6e+21, "distance_to_the_next_valence_band_of_its_spin_eV": 0.0}, "ground_state": {"method": "r²SCAN", "program": "dft", "energy_above_hull_meV_per_atom": 0, "magnetic_order": "antiferromagnetic"}, "notes_on_the_results": {"notes": ["The gap of these bands, 1.00 eV, is well under HSE06's, 2.23, so their edges may be other states than the real ones, or have other shapes.", "The magnetic cell is twice as large as the crystal's primitive cell. That folds the bands, so the next band can be the same one, brought from another wavevector.", "The remaining notes are on the crystal's structure and ground state.", "The ground state's band edges weren't searched for again with spin–orbit coupling, so its gap with that may be too wide.", "Without a U, the gap in r²SCAN of a compound with moments on an open d shell can be several times too narrow."], "on_the_method": {"known_error": "We have no test on magnets or on bands as narrow as its electrons' and holes', whose masses depend strongly on the functional, and whose real carriers often hop as small polarons."}}, "run_times": {"this_property": ["r²SCAN single point with band energies, 5 runs (40 atoms, 96 k-points, spin-polarised): from 32 s (bands at 1 k-point) to 2.3 min (bands at 320 k-points) on 16 vCPUs, summing to 7.7 min.", "BoltzTraP2, band interpolation and Boltzmann transport (40 atoms, 24 bands, 323 irreducible k-points): 6 s on 4 vCPUs (AMD EPYC).", "Together these used 2.0 vCPU-hours."]}}